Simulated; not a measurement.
{"formula": "Tc2O2F3", "space_group": "C2/c", "property": "a calculation that gave no result", "of": {"calculation": "magnetocrystalline anisotropy", "settings": {"functional": "r2SCAN", "self-consistent": false}}, "method": {"name": "magnetocrystalline anisotropy, for the crystal as relaxed in r²SCAN", "program": "dft"}, "notes": ["The remaining notes are on the crystal's structure and ground state.", "r²SCAN can choose the wrong magnetic order, or give one to a crystal that really has none."], "caution": "The crystal's structure or ground state is in some doubt; see the notes after the results.", "structure": {"cell": {"a": 12.449, "b": 5.001, "c": 5.491, "beta": 108.63}, "sites": [["Tc", "8f", 0.1604, 0.2461, 0.3237], ["O", "8f", 0.1984, 0.069, 0.661], ["F", "4e", 0, 0.0983, 0.25], ["F", "8f", 0.104, 0.4287, 0.9763]], "relaxed_in": "r²SCAN", "starting_structure": "a guess, made by putting other elements into another crystal's structure, and relaxing or resizing it with learned potentials"}, "ground_state": {"method": "r²SCAN", "program": "dft", "energy_above_hull_meV_per_atom": 0, "magnetic_order": "antiferromagnetic"}, "notes_on_the_results": {"notes": ["The anisotropy is not settled, since second variation couldn't be solved, and self-consistent runs alone aren't made for an order of so low a symmetry. The finest k-mesh has 50 points, with a smearing of 0.05 eV.", "The remaining notes are on the crystal's structure and ground state.", "Without a U, the gap in r²SCAN of a compound with moments on an open d shell can be several times too narrow."]}, "run_times": {"this_calculation": ["r²SCAN single point with force-theorem magnetic anisotropy, stopped by an error (28 atoms, 50 k-points, spin-polarised): 70 s on 16 vCPUs (Intel Xeon).", "r²SCAN single point (28 atoms, 50 k-points, spin-polarised): 46 s on 16 vCPUs (Intel Xeon).", "pymatgen, Ewald sums of magnetic dipoles: 1 s on 4 vCPUs (AMD EPYC).", "Together these used 31 vCPU-minutes."]}}